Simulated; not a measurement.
{"material": "F-43m YNiBi(110) on Fd-3m C(110)", "family": "junctions of semiconductors and insulators", "design": {"substrate": "C", "film": "YNiBi", "fit": 1}, "method": "One abrupt interface between two stoichiometric slabs in vacuum, at 0 K, with the film strained to the substrate. Indices are on the axes of each space group's standard setting. Each crystal was relaxed beforehand in r²SCAN+rVV10 in VASP. The learned potential PET-MAD ranked its faces and endings, and with D3 chose the arrangement, and but for magnetic metals and some other magnets set the film's thinning and inner displacements and each slab's far face, which DFT holds as they are. r²SCAN+rVV10 in our DFT code (PAW, 480 eV, dipole correction) relaxed up to 6 Å on each side of the interface, and the same atoms of each slab alone, for up to three pairs of endings. The values are those of the pair with the highest work of separation less the cost of its two cuts, which is the potential's less what the bare slabs gain in DFT. A bare slab of diamond, Si, Ge or SiC is then run again, as a single point, from alternating spins on its atoms that lack a fourth neighbour. If that lowers it by over 0.02 J/m², the joined cell is run from the same start. A cell that spin lowers by over 0.005 J/m², and leaves with a force of over 0.3 eV/Å, is relaxed again with it, and each cell's lowest state counts. That is done for the first pair of endings, and for any other that trails it by less than the first's bare slabs gain plus 0.15 J/m², and their ranking then counts each joined cell's gain too. Band edges are those of the unstrained bulk crystals in HSE06, plus any spin–orbit shift, lined up by the atoms' potentials in each slab's middle, and followed to the interface along any field there. The spin–orbit shifts of YNiBi are HSE06's own, on that build. They're how far the whole zone's edges move, against the mean potential, when the coupling is turned on.", "check_against_measurements": {"summary": "The valence offsets were compared with published measurements on 103 pairs, whatever face was measured, and the conduction offsets on 40, many of them derived from measured gaps. They were 0.91 and 0.93 eV off (root mean square). Half of the valence offsets were within 0.38 eV, but 19 missed by over 1 eV, and the worst by 3.9 eV. Sorted afterwards, those with a face that is said to be made neutral by a partly filled plane, or with a warning of a field, did no better than predicting no change, and those with a gap of over 6 eV were about 1.2 eV off. The work and the dipole are unchecked. About a fifth of the library was added after this comparison: most of its magnets, ordered alloys and semimetals, every crystal of over 24 atoms, and those with Pr, Nd or a noble gas.", "properties": {"valence offset": {"bar": "missed, with a mean error in a change of 0.92 eV, against a bar of 0.35 and 1.76 for predicting no change", "least_change_taken_as_resolved": "0.95 eV"}, "conduction offset": {"bar": "missed, with a mean error in a change of 0.70 eV, against a bar of 0.35 and 1.42 for predicting no change", "least_change_taken_as_resolved": "0.95 eV"}}}, "known_limit": "Our DFT code often warns that a k-mesh, which is shifted off Γ, lacks the crystal's symmetry. For 107 bulk crystals with that warning, the HSE06 gaps were within 0.1 eV of VASP's. Its effect on the slabs is untested.", "warnings": ["Nothing tests how far the two crystals would react in time, or whether this interface could be grown. Other faces, endings or oxygen contents can give very different values."], "caution": "Some of these results are doubtful; see the notes after them.", "substrate": {"formula": "C", "space_group": "Fd-3m", "lattice_lengths_A": [3.559, 3.559, 3.559], "face": "(110)", "cells_in_the_ending": 1, "outer_planes_before_relaxing": "C₂, C₂ at 1.3 Å, C₂ at 2.5 Å", "hse06_gap_eV": 5.3, "r2scan_rvv10_gap_without_spin_orbit_coupling_eV": 4.34, "spin_orbit_coupling_included": false, "bare_ionisation_energy_eV": 6.65, "bare_electron_affinity_eV": 1.35}, "film": {"formula": "YNiBi", "space_group": "F-43m", "lattice_lengths_A": [6.427, 6.427, 6.427], "face": "(110)", "cells_in_the_ending": 1, "outer_planes_before_relaxing": "YNiBi, YNiBi at 2.3 Å", "on_the_relaxed_bare_face": "each element's outermost atom lies at a depth of 0.0 Å for Bi, 0.3 Å for Y and 0.4 Å for Ni", "note": "The lattice lengths are the unstrained crystal's, and the bare levels the strained film's.", "hse06_gap_eV": 0.16, "r2scan_rvv10_gap_without_spin_orbit_coupling_eV": 0.3, "spin_orbit_coupling_included": true, "bare_ionisation_energy_eV": 3.63, "bare_electron_affinity_eV": 3.47}, "fit": "1 cell of YNiBi(110) on 3 of C(110), with [1-10] along [1-1-2], in 26.9 Å² and 102 atoms; the film is strained by −4.1% and −4.1% in the plane and +3.1% along its normal", "values": {"valence_offset_eV": 1.39, "conduction_offset_eV": -3.76, "work_of_separation_J_per_m2": 2.83, "shortest_distance_across_A": 2.06, "interface_dipole_eV": -1.64, "alignment": "straddling (type I), with the lower conduction edge in YNiBi and the higher valence edge in YNiBi"}, "standard_errors": {}, "definitions": {"valence_offset_eV": "The film's valence edge less the substrate's.", "conduction_offset_eV": "The film's conduction edge less the substrate's.", "work_of_separation_J_per_m2": "The energy to part the interface into two relaxed slabs, with the film still strained.", "shortest_distance_across_A": "The shortest distance between an atom of the substrate and one of the film.", "interface_dipole_eV": "How far joining raises the film's levels against the substrate's, from where a common vacuum level puts them."}, "search": ["the learned potential PET-MAD, with D3's dispersion, relaxed 32 placings, and has a work of separation of 2.96 J/m² for this one", "C ends, before relaxing and in one cell of its face, in C₂, C₂ at 1.3 Å, C₂ at 2.5 Å", "YNiBi ends, before relaxing and in one cell of its face, in YNiBi, YNiBi at 2.3 Å", "the far face of C, away from the interface, is capped with hydrogen, which the count of atoms includes"], "other_endings": [], "bonding": "shortest distance across 2.06 Å (Ni–C, the film's atom first); contacts within 1.17 times their covalent radii and 0.7 Å of both atoms' shortest: Ni–C 11.2 per nm² at 2.06–2.20 Å, Y–C 14.9 per nm² at 2.38–2.90 Å, Bi–C 3.7 per nm² at 2.40 Å", "structure": {"cell_A": [[2.516, 3.559, 0.0], [-5.033, 3.559, 0.0], [0.0, 0.0, 50.4]], "symbols": "C C C C C C C C C C C C C C C C C C C C C C H H C C C C C C C C C C C C C C C C C C C C C C H H C C C C C C C C C C C C C C C C C C C C C C H H Y Ni Bi Y Ni Bi Y Ni Bi Y Ni Bi Y Ni Bi Y Ni Bi Y Ni Bi Y Ni Bi Y Ni Bi Y Ni Bi", "substrate_atoms": 72, "positions_from_the_learned_potential_A": [[-1.26, 6.21, 7.67], [-2.52, 5.36, 7.67], [-2.52, 4.44, 8.9], [-1.26, 3.56, 8.9], [-1.26, 6.23, 10.16], [-2.52, 5.34, 10.16], [-2.52, 4.45, 11.41], [-1.26, 3.56, 11.41], [-3.77, 2.67, 12.67], [-2.52, 5.34, 12.67], [-2.52, 4.45, 13.93], [-1.26, 3.56, 13.93], [-3.77, 2.67, 15.19], [-2.52, 5.34, 15.19], [-2.52, 4.45, 16.45], [-1.26, 3.56, 16.45], [-1.26, 6.22, 17.7], [-2.52, 5.33, 17.7], [-2.51, 4.43, 18.96], [-1.25, 3.58, 18.99], [-3.77, 2.67, 20.22], [-2.54, 5.34, 20.18], [-3.78, 3.25, 6.76], [-2.52, 4.76, 6.76], [1.26, 2.65, 7.67], [-0.0, 1.8, 7.67], [-0.0, 0.89, 8.9], [-3.78, 3.56, 8.9], [1.26, 2.67, 10.16], [0.0, 1.78, 10.16], [0.0, 0.89, 11.41], [-3.77, 3.56, 11.41], [1.26, 2.67, 12.67], [0.0, 1.78, 12.67], [-0.0, 0.89, 13.93], [-3.77, 3.56, 13.93], [1.26, 2.67, 15.19], [0.0, 1.78, 15.19], [0.0, 0.89, 16.45], [-3.77, 3.56, 16.45], [1.26, 2.67, 17.7], [-0.0, 1.78, 17.69], [-0.0, 0.87, 18.95], [-3.78, 3.56, 18.95], [1.25, 2.62, 20.13], [0.0, 1.85, 20.13], [1.26, 3.25, 6.76], [-0.0, 1.2, 6.76], [-1.26, 2.65, 7.67], [-2.52, 1.8, 7.67], [-0.0, 4.44, 8.9], [1.26, 3.56, 8.9], [-1.26, 2.67, 10.16], [0.0, 5.34, 10.16], [0.0, 4.45, 11.41], [1.26, 3.56, 11.41], [-1.26, 2.67, 12.67], [0.0, 5.34, 12.67], [0.0, 4.45, 13.93], [1.26, 3.56, 13.93], [-1.26, 2.67, 15.19], [0.0, 5.34, 15.19], [0.0, 4.45, 16.45], [1.26, 3.56, 16.45], [-1.26, 2.67, 17.71], [-2.52, 1.78, 17.71], [-0.01, 4.45, 18.98], [1.26, 3.59, 18.97], [-1.26, 2.59, 20.19], [-2.51, 1.83, 20.21], [-1.26, 3.25, 6.76], [-0.0, 4.76, 6.76], [0.51, 1.36, 43.47], [0.43, 4.08, 43.29], [-2.02, 3.15, 43.64], [-0.75, 4.92, 41.16], [-3.29, 4.05, 41.17], [1.75, 3.15, 41.13], [0.51, 1.36, 38.81], [0.48, 4.05, 38.81], [-2.03, 3.16, 38.81], [-0.75, 4.92, 36.47], [-3.29, 4.05, 36.47], [1.74, 3.16, 36.47], [0.51, 1.36, 34.13], [0.48, 4.05, 34.13], [-2.03, 3.16, 34.12], [-0.75, 4.92, 31.78], [-3.29, 4.05, 31.78], [1.74, 3.16, 31.78], [0.51, 1.36, 29.44], [0.48, 4.05, 29.44], [-2.03, 3.16, 29.44], [-0.75, 4.91, 27.11], [-3.29, 4.05, 27.11], [1.75, 3.16, 27.09], [0.59, 1.33, 24.71], [0.47, 4.05, 24.78], [-2.0, 3.11, 24.8], [-1.08, 5.02, 22.33], [-3.79, 4.34, 21.57], [1.52, 3.39, 22.43]], "relaxed_positions_A": [[-1.26, 6.21, 7.67], [-2.52, 5.36, 7.67], [-2.52, 4.44, 8.9], [-1.26, 3.56, 8.9], [-1.26, 6.23, 10.16], [-2.52, 5.34, 10.16], [-2.52, 4.45, 11.41], [-1.26, 3.56, 11.41], [-3.77, 2.67, 12.67], [-2.52, 5.34, 12.67], [-2.52, 4.45, 13.93], [-1.26, 3.56, 13.93], [-3.77, 2.67, 15.19], [-2.52, 5.34, 15.19], [-2.52, 4.45, 16.45], [-1.26, 3.56, 16.45], [-1.26, 6.22, 17.7], [-2.52, 5.33, 17.7], [-2.52, 4.43, 18.96], [-1.25, 3.58, 18.99], [-3.78, 2.68, 20.23], [-2.56, 5.34, 20.18], [-3.78, 3.25, 6.76], [-2.52, 4.76, 6.76], [1.26, 2.65, 7.67], [-0.0, 1.8, 7.67], [-0.0, 0.89, 8.9], [-3.78, 3.56, 8.9], [1.26, 2.67, 10.16], [0.0, 1.78, 10.16], [0.0, 0.89, 11.41], [-3.77, 3.56, 11.41], [1.26, 2.67, 12.67], [0.0, 1.78, 12.67], [0.0, 0.89, 13.93], [-3.77, 3.56, 13.93], [1.26, 2.67, 15.19], [0.0, 1.78, 15.19], [0.0, 0.89, 16.45], [-3.77, 3.56, 16.45], [1.26, 2.67, 17.7], [0.0, 1.78, 17.7], [-0.0, 0.88, 18.96], [-3.78, 3.55, 18.95], [1.25, 2.62, 20.12], [-0.0, 1.85, 20.14], [1.26, 3.25, 6.76], [-0.0, 1.2, 6.76], [-1.26, 2.65, 7.67], [-2.52, 1.8, 7.67], [-0.0, 4.44, 8.9], [1.26, 3.56, 8.9], [-1.26, 2.67, 10.16], [0.0, 5.34, 10.16], [0.0, 4.45, 11.41], [1.26, 3.56, 11.41], [-1.26, 2.67, 12.67], [0.0, 5.34, 12.67], [0.0, 4.45, 13.93], [1.26, 3.56, 13.93], [-1.26, 2.67, 15.19], [0.0, 5.34, 15.19], [0.0, 4.45, 16.45], [1.26, 3.56, 16.45], [-1.25, 2.66, 17.72], [-2.52, 1.78, 17.7], [-0.01, 4.46, 18.99], [1.25, 3.6, 18.97], [-1.24, 2.61, 20.27], [-2.5, 1.85, 20.19], [-1.26, 3.25, 6.76], [-0.0, 4.76, 6.76], [0.49, 1.22, 43.4], [0.41, 3.94, 43.22], [-2.04, 3.01, 43.57], [-0.78, 4.78, 41.1], [-3.32, 3.91, 41.1], [1.73, 3.01, 41.06], [0.49, 1.22, 38.74], [0.46, 3.91, 38.74], [-2.06, 3.02, 38.74], [-0.77, 4.78, 36.4], [-3.31, 3.91, 36.4], [1.72, 3.02, 36.4], [0.49, 1.22, 34.06], [0.46, 3.91, 34.06], [-2.06, 3.02, 34.06], [-0.77, 4.78, 31.72], [-3.31, 3.91, 31.72], [1.72, 3.02, 31.71], [0.49, 1.22, 29.37], [0.46, 3.91, 29.37], [-2.06, 3.02, 29.37], [-0.78, 4.77, 27.04], [-3.32, 3.91, 27.05], [1.73, 3.02, 27.02], [0.55, 1.22, 24.66], [0.46, 3.9, 24.74], [-2.06, 2.98, 24.72], [-1.09, 4.78, 22.2], [-3.79, 4.26, 21.54], [1.55, 3.26, 22.42]], "largest_force_eV_per_A": 0.23}, "spins_of_the_dangling_bonds": ["from a start with alternating spins, and in our DFT code's spheres, the 6 atoms with dangling bonds on C's joining face keep 0.26 µB, of both signs, when it's bare, and next to none in the joined cell", "spin on the dangling bonds of its joining face lowers C's bare slab by 0.31 J/m², once it's relaxed again", "starting the dangling bonds with spin lowers the joined cell by next to nothing"], "notes_on_the_results": {"warnings": ["Alone, the slab of C has states deep in its gap, as a face that isn't fully reconstructed does. Its bare levels, the dipole and the work may therefore be far from a real surface's, and so may the line-up where the crystals hardly bond.", "In the slab of YNiBi, the elements' potentials have shifted from the bulk's by amounts that differ by 0.35 eV, and their mean places its edges.", "Spin–orbit coupling may close or invert YNiBi's gap, so its edges may be out by a few tenths of an eV.", "The dangling bonds' spins were started only in the collinear ways that the method names, on structures that were found without them. r²SCAN often favours magnetism too much, and the real face may have none.", "The comparison with measurements had no search of the whole zone, and took every spin–orbit shift from r²SCAN, so it doesn't test how the edges of YNiBi are found here."]}, "run_times": ["structure search with the learned potential PET-MAD and D3 (102 atoms): 368 s on 16 vCPUs (AMD EPYC).", "r²SCAN+rVV10 potentials and edges of a bulk crystal in our DFT code, 2 runs (2 to 3 atoms): 7 to 10 s each on 16 vCPUs (AMD EPYC).", "HSE06 band edges of a bulk crystal in our DFT code, 2 runs (2 to 3 atoms): 4 to 12 s each on 16 vCPUs (AMD EPYC).", "r²SCAN+rVV10 relaxation of a slab in our DFT code, 3 runs (30 to 102 atoms): 111 to 854 s each on 16 vCPUs (Intel Xeon).", "r²SCAN+rVV10 single point of a slab in our DFT code, 3 runs (30 to 102 atoms): 38 to 144 s each on 16 vCPUs (Intel Xeon).", "r²SCAN+rVV10 single point of a slab, from further starts of its spins, in our DFT code, 3 runs (72 to 102 atoms): 43 to 1,063 s each on 16 vCPUs (Intel Xeon).", "r²SCAN+rVV10 relaxation of a slab, from further starts of its spins, in our DFT code (72 atoms): 230 s on 16 vCPUs (AMD EPYC).", "HSE06 band edges of C, at listed points and over the zone, in our DFT code (2 atoms): 6 s on 16 vCPUs (AMD EPYC).", "HSE06 band edges of YNiBi, at listed points and over the zone, in our DFT code (3 atoms): 8 s on 16 vCPUs (Intel Xeon).", "HSE06 band edges of YNiBi over the zone, without and with spin–orbit coupling, each started from r²SCAN, in our DFT code (3 atoms): 41 s on 16 vCPUs (Intel Xeon)."]}